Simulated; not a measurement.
{"series": "Adsorption of compounds of Al on α-cristobalite SiO₂(101) with 2.4 OSiMe₃ and 2.4 OH per nm², beyond DFT", "what_changes": "the ligands", "about": "These values are gathered from the members' own records, and the series may have further members that aren't given here. A pair of members is compared in the methods that have both. The methods disagree on it if two put it in opposite orders, each by more than any stated margin, and it's otherwise too close to tell if one is within that margin. Signs are counted likewise. A percentage is null where the mean size is within the margin. Agreement between methods doesn't show that they're right.", "quantities": [{"quantity": "adsorption energy, in eV", "methods_and_checks": ["Plane-wave PAW DFT, with one adsorbate in a periodic slab's cell. A learned potential proposed the poses, r²SCAN+rVV10 relaxed the best, and the other functionals took its lowest structure, which they relaxed again on metals and left as it was elsewhere, so another form may be lower in them. Each value is for the lowest structure found in which the adsorbate stays whole, counted from the clean slab and the free adsorbate, and is negative for binding. A member that reacted in every start, or in effect in its lowest structure, is missing. Reactions weren't searched for and no barrier was calculated, so a member with no remark on a lower product may be only metastable too. Members can also differ in their cell, as each one's coverage shows, and unlike surfaces in their slab's thickness and in how fully they're ended. The methods beyond DFT are single points on r²SCAN+rVV10's structures. The RPA takes the whole slab and PBEsol's orbitals, and rSE adds renormalised single excitations. A CCSD(T)-corrected value is RPA+rSE's on the slab, or failing that r²SCAN+rVV10's, plus CCSD(T)'s difference from it on a capped cluster."], "members": [{"member": "AlCl3", "note": "0.6 per nm²; Al bonded to the surface's O at 1.89 Å, hydrogen-bonded, reaching below the outermost atoms; counted from the monomer, though its vapour can be largely dimers; in r²SCAN+rVV10 its class is unchecked against measurements; its own record has a doubt; in CCSD(T) its class is unchecked against measurements", "CCSD(T)-corrected": -1.53, "RPA+rSE": -1.51, "RPA": -1.29, "r²SCAN+rVV10": -1.59, "rev-vdW-DF2": -1.35, "RPBE-D3": -1.19, "HSE06-D3": -1.65, "ωB97M-V": -1.68}, {"member": "AlMe2Cl", "note": "0.6 per nm²; Al bonded to the surface's O at 1.96 Å, reaching below the outermost atoms; counted from the monomer, though its vapour can be largely dimers; in r²SCAN+rVV10 its class is unchecked against measurements; its own record has a doubt; in CCSD(T) its class is unchecked against measurements", "CCSD(T)-corrected": -1.14, "RPA+rSE": -1.15, "RPA": -0.9, "r²SCAN+rVV10": -1.22, "rev-vdW-DF2": -0.99, "RPBE-D3": -0.86, "HSE06-D3": -1.22, "ωB97M-V": -1.3}, {"member": "AlMe3", "note": "0.6 per nm²; Al bonded to the surface's O at 2.01 Å, reaching below the outermost atoms; counted from the monomer, though its vapour can be largely dimers; in r²SCAN+rVV10 its class is unchecked against measurements; its own record has a doubt; in CCSD(T) its class is unchecked against measurements", "CCSD(T)-corrected": -0.89, "RPA+rSE": -0.92, "RPA": -0.64, "r²SCAN+rVV10": -0.98, "rev-vdW-DF2": -0.76, "RPBE-D3": -0.66, "HSE06-D3": -0.97, "ωB97M-V": -1.05}], "agreement": {"margin": 0.05, "all methods": {"on_each_member's_sign": {"agree": 3, "disagree": 0}, "on_each_pair's_order": {"agree": 3, "disagree": 0}}, "RPA+rSE against CCSD(T)-corrected": {"on_each_member's_sign": {"agree": 3, "disagree": 0}, "on_each_pair's_order": {"agree": 3, "disagree": 0}, "mean_difference": -0.00667, "mean_absolute_difference_as_percent_of_the_mean_size": 1.7, "mean_absolute_difference_in_changes_between_members_as_percent_of_their_mean_size": 7.8}, "RPA against CCSD(T)-corrected": {"on_each_member's_sign": {"agree": 3, "disagree": 0}, "on_each_pair's_order": {"agree": 3, "disagree": 0}, "mean_difference": 0.243, "mean_absolute_difference_as_percent_of_the_mean_size": 20.5, "mean_absolute_difference_in_changes_between_members_as_percent_of_their_mean_size": 1.6}, "r²SCAN+rVV10 against CCSD(T)-corrected": {"on_each_member's_sign": {"agree": 3, "disagree": 0}, "on_each_pair's_order": {"agree": 3, "disagree": 0}, "mean_difference": -0.0767, "mean_absolute_difference_as_percent_of_the_mean_size": 6.5, "mean_absolute_difference_in_changes_between_members_as_percent_of_their_mean_size": 4.7}, "rev-vdW-DF2 against CCSD(T)-corrected": {"on_each_member's_sign": {"agree": 3, "disagree": 0}, "on_each_pair's_order": {"agree": 3, "disagree": 0}, "mean_difference": 0.153, "mean_absolute_difference_as_percent_of_the_mean_size": 12.9, "mean_absolute_difference_in_changes_between_members_as_percent_of_their_mean_size": 7.8}, "RPBE-D3 against CCSD(T)-corrected": {"on_each_member's_sign": {"agree": 3, "disagree": 0}, "on_each_pair's_order": {"agree": 3, "disagree": 0}, "mean_difference": 0.283, "mean_absolute_difference_as_percent_of_the_mean_size": 23.9, "mean_absolute_difference_in_changes_between_members_as_percent_of_their_mean_size": 17.2}, "HSE06-D3 against CCSD(T)-corrected": {"on_each_member's_sign": {"agree": 3, "disagree": 0}, "on_each_pair's_order": {"agree": 3, "disagree": 0}, "mean_difference": -0.0933, "mean_absolute_difference_as_percent_of_the_mean_size": 7.9, "mean_absolute_difference_in_changes_between_members_as_percent_of_their_mean_size": 6.2}, "ωB97M-V against CCSD(T)-corrected": {"on_each_member's_sign": {"agree": 3, "disagree": 0}, "on_each_pair's_order": {"agree": 3, "disagree": 0}, "mean_difference": -0.157, "mean_absolute_difference_as_percent_of_the_mean_size": 13.2, "mean_absolute_difference_in_changes_between_members_as_percent_of_their_mean_size": 1.6}}}]}